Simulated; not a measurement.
{"property": "cleavage with guests", "host": "LiTaO3", "host_structure": "LiNbO3-type", "plane": "(0 1 -1 2)", "guest": "H between sites", "coverage": "3.56 per nm², which is 1 in 1 of the plane's own cells", "series": ["The cleavage of LiNbO3-type LiTaO3 on (0 1 -1 2), with guests between sites, 1 in 1 cell", "The cleavage of LiNbO3-type LiTaO3 on (0 1 -1 2), with H between sites"], "definition": "The guests lie in an ordered sheet at the cut. The work of separation is the energy to part the crystal at a cut, per unit area, and so is the sum of the two new faces' energies. The rigid one moves the two sides apart with no atom relaxed, and the traction is its slope with the opening. The relaxed work's change for each guest is the guest's energy on the new face less that in the crystal, which is the segregation energy in Rice and Wang's theory of embrittlement. A negative one weakens the crystal. The number of guests is fixed, as in a fast fracture, and every cell is neutral. The relaxed work takes them from their lowest form in the crystal to their lowest on a face, and the rigid one parts the crystal as it has relaxed around them. The rigid values are those of one cut. The cut one layer further along, or one that leaves the guests on the other half, can be weaker. Other defects of the same atoms in the crystal, such as a guest on a host atom's site, with that atom pushed out, weren't searched, and may be lower. The z axis is the plane's normal, so a slab's upper face is (0 1 -1 2).", "method": "r²SCAN in VASP 6.6.1 (a patched build), on 30 sites that are 11.2 Å thick, in a cell of 5.14 × 5.47 Å, with about 12.5 Å of vacuum once they're apart. The learned potential PET-MAD ranked the plane's cuts, of which r²SCAN's lowest was taken, and searched the clean faces for a reconstruction in this cell. It then relaxed the guest from a grid over the faces and from just under them, and from the crystal's empty spheres and bonds near the cut, in 312 relaxations. r²SCAN relaxed the lowest forms, and every value and structure here is DFT's. In the crystal the plane's lattice and the cell's lean were held, and its height relaxed on the coarser mesh, so the traction at no opening isn't quite zero. Moments were tried with the guest in the crystal and on a face. Proposed forms in which a layer peels off were left out, since in a metastable crystal they begin another phase. So were clean faces on which the search's heat or hard shakes had put an atom on another element's site, or sunk one metal below another, which takes diffusion. The slab's middle, with 10 of its atoms, was held as in the crystal. The rest was relaxed on 8 k-points, and the energy is on 25 k-points, with Gaussian smearing of 0.07 eV and, where its faces differ, a dipole correction. A relaxation had that only if the slab has a gap and its two vacuum levels differ by over 1 eV. The closed cell has the same points in the plane, and its cut was opened by lengthening its third vector, with fewer points along that as it opens. All values are from plane waves to 600 eV and the PAW datasets Li_sv_GW, Ta_sv_GW, O_GW_new and H_GW. Stresses were corrected for the basis's Pulay stress. Moments, parallel on each face, were tried on the atoms that lose bonds, in the rigid cut and in any low slab with a gap under 0.6 eV. A magnetic state is given if it's over 4 meV lower, so where moments are just setting in, a traction can be too high by a few per cent of the peak. PBEsol and r²SCAN+rVV10 repeated the key energies, and the traction at r²SCAN's peak, as single points on its structures, strained to their own lattices, but for r²SCAN+rVV10, which is on r²SCAN's. HSE06 repeated the relaxed work on the unstrained structures and 8 k-points, with r²SCAN's change to the finer mesh added. The other functionals had the starting moments of r²SCAN's magnetic states, and tried no others. Bader's charges are from critic2. Neighbours are listed out to 2.34 Å, or to 1.22 times the nearest one's distance if that is more, and gaps are those on the k-mesh. There is no spin–orbit coupling, zero-point motion or temperature.", "known_errors": "Values of this sort haven't been checked against measurements. In a few tests, a finer k-mesh, a thicker slab or single points in a second code, our DFT code, moved a guest's change in the relaxed work by about 0.01 eV, or under 1% of its cell's work. A harder search of 9 random cases moved none by over 0.01 eV. Those forms are included, but a face, or a guest on a site, may have a lower one too. The changes in the rigid work and the traction depend far more on the guest's form, and on how it lies to the cut: with N in AlN, two equally low forms give the first as 0.0 and −1.0 eV. ", "doubts": ["The cut's two faces differ, and charge or a field can pass between them through so thin a slab. The work may then depend on its thickness.", "Some of these results are doubtful; see the notes after them."], "change_in_the_relaxed_work_eV_per_guest": {"r2SCAN": -0.51, "PBEsol": -0.41, "r2SCAN+rVV10": -0.54, "HSE06": -0.54}, "agreement_on_that_change": "The methods agree on the sign. They span 0.13 eV, or 26% of their mean size.", "change_in_the_relaxed_work_percent": {"r2SCAN": -13.2, "PBEsol": -11.8, "r2SCAN+rVV10": -11.9, "HSE06": -16.0}, "change_in_the_rigid_work_eV_per_guest": {"r2SCAN": -1.09, "PBEsol": -0.93, "r2SCAN+rVV10": -1.1}, "change_in_the_peak_traction_percent": {"r2SCAN": -19.8, "PBEsol": -18.0, "r2SCAN+rVV10": -18.7}, "agreement_on_the_traction's_change": "The methods agree on the sign. They span 1.8 percentage points, or 10% of their mean size.", "relaxed_work_of_separation_J_per_m2": {"with_guests": {"r2SCAN": 1.899, "PBEsol": 1.766, "r2SCAN+rVV10": 2.28, "HSE06": 1.631}, "clean": {"r2SCAN": 2.19, "PBEsol": 2.0, "r2SCAN+rVV10": 2.59, "HSE06": 1.942}}, "peak_traction_GPa": {"with_guests": {"r2SCAN": 19.5, "PBEsol": 19.2, "r2SCAN+rVV10": 20.8}, "clean": {"r2SCAN": 24.4, "PBEsol": 23.4, "r2SCAN+rVV10": 25.6}}, "cut": {"bonds_broken_in_the_cell": "2 Li–O of 2.03 Å, 2 Ta–O of 2.07 Å, 4 Li–O of 2.28 Å", "outermost_atoms": "2 Li on the upper face and 2 O on the lower", "gap_between_its_atomic_planes_ang": 1.03}, "perfect_crystal_r2SCAN": {"space_group": "R3c (161)", "conventional_cell_to_which_the_indices_refer": {"a_ang": 5.136, "c_ang": 13.798, "gamma": 120.0}, "gap_eV": 4.34, "atoms": [{"element": "O", "neighbours_ang": "1 Ta at 1.915, 1 Li at 2.034, 1 Ta at 2.068, 1 Li at 2.276", "bader_charge_e": -1.29}, {"element": "Ta", "neighbours_ang": "3 O at 1.915, 3 O at 2.068", "bader_charge_e": 2.98}, {"element": "Li", "neighbours_ang": "3 O at 2.034, 3 O at 2.276", "bader_charge_e": 0.9}]}, "guest_in_the_crystal_r2SCAN": {"distance_from_the_cut's_middle_ang": 0.84, "neighbours_ang": "1 O at 0.985, 1 O at 1.792, 1 Li at 2.084, 1 Li at 2.124", "bader_charge_e": 0.62, "moment_muB": 0.0, "expansion_along_the_normal_ang": 0.15, "gap_eV": 0.0, "starts_on_the_coarser_mesh": [{"start": "one of the search's", "energy_eV": 0.01, "distance_from_the_cut's_middle_ang": 0.84, "neighbours_ang": "1 O at 0.985, 1 O at 1.794, 1 Li at 2.080, 1 Li at 2.126"}, {"start": "one of the search's", "energy_eV": 0.01}, {"start": "one of the search's", "energy_eV": 0.0}, {"start": "a trial of moments on every atom", "ended": "as the one given"}, {"start": "a trial of moments on every atom", "energy_eV": 0.0}, {"start": "a trial of moments on every atom", "energy_eV": 0.0}, {"start": "the largest empty sphere, with a moment", "energy_eV": 1.25, "distance_from_the_cut's_middle_ang": 1.56, "neighbours_ang": "1 Ta at 1.971, 1 Li at 1.999, 3 O at 2.081, 2 O at 2.294, 1 O at 2.314", "moment_muB": 0.31}, {"start": "a shake of the best", "energy_eV": 0.0}], "structure": {"cell_ang": [[5.136, 0.0, 0.0], [0.0, 5.472, 0.0], [-2.568, -1.758, 11.363]], "atoms_ang": ["O -1.556 4.487 0.523", "O -1.068 7.255 0.534", "Ta 2.587 -2.535 1.224", "Ta -0.028 5.692 1.142", "O 0.955 3.991 1.483", "O 1.565 6.736 1.540", "O 3.218 3.015 2.990", "O -0.677 5.747 2.964", "Li 2.521 0.800 3.309", "Li 0.020 9.007 3.282", "O 1.002 2.135 4.344", "O 1.542 4.864 4.337", "Ta 5.110 -4.909 4.857", "Ta 2.537 3.309 4.951", "O 3.495 1.554 5.279", "O 4.178 4.293 5.291", "O 5.779 0.632 6.729", "O 1.917 3.347 6.771", "Li 5.097 -1.649 7.021", "Li 2.604 6.597 7.008", "O 3.565 -0.265 8.121", "O 4.109 2.464 8.136", "Ta 7.701 -7.314 8.694", "Ta 5.168 0.883 8.550", "O 6.065 -0.834 9.059", "O 6.710 1.919 9.127", "O 8.366 -1.692 10.546", "O 4.319 0.846 10.526", "Li 7.541 -3.913 10.911", "Li 5.262 4.008 10.760", "H 3.803 0.006 10.528"]}}, "guest_on_a_face_r2SCAN": {"face": "upper", "height_over_the_host's_outermost_atom_ang": 0.09, "neighbours_ang": "1 O at 0.971, 1 O at 2.069, 1 Li at 2.323", "bader_charge_e": 0.64, "moment_muB": 0.0, "slab_gap_eV": 0.0, "work_function_eV": {"upper_face": 1.51, "lower_face": 2.83}, "moment_muB_per_cell": 0.8, "starts_on_the_coarser_mesh": [{"start": "one of the search's", "energy_eV": 0.02, "face": "upper", "height_over_the_host's_outermost_atom_ang": 0.1, "neighbours_ang": "1 O at 0.970, 1 O at 2.079, 1 Li at 2.326"}, {"start": "one of the search's", "energy_eV": 0.01, "face": "upper", "height_over_the_host's_outermost_atom_ang": -0.03, "neighbours_ang": "1 O at 0.981, 1 O at 1.890, 1 Li at 2.286"}, {"start": "one of the search's", "energy_eV": 0.11, "face": "upper", "height_over_the_host's_outermost_atom_ang": 0.51, "neighbours_ang": "1 O at 0.960, 1 Li at 2.326"}, {"start": "a trial of moments", "ended": "as the one given"}, {"start": "a trial of moments", "energy_eV": 0.0}, {"start": "a trial of moments", "energy_eV": 0.1, "face": "upper", "height_over_the_host's_outermost_atom_ang": 0.51, "neighbours_ang": "1 O at 0.960, 1 Li at 2.323", "moment_muB": 0.0}, {"start": "a shake of the best", "energy_eV": 0.0}], "structure": {"cell_ang": [[5.136, 0.0, 0.0], [0.0, 5.472, 0.0], [0.0, 0.0, 22.7]], "atoms_ang": ["O -1.420 4.452 6.119", "O -1.167 7.191 6.125", "Ta 2.677 -2.477 6.850", "Ta -0.130 5.729 6.848", "O 1.120 4.186 6.984", "O 1.427 6.924 6.976", "O 3.247 2.987 8.618", "O -0.699 5.719 8.613", "Li 2.481 0.826 8.925", "Li 0.087 9.026 8.908", "O 1.003 2.125 9.988", "O 1.565 4.861 9.988", "Ta 5.136 -4.868 10.579", "Ta 2.568 3.340 10.579", "O 3.490 1.522 10.923", "O 4.213 4.258 10.923", "O 5.778 0.580 12.384", "O 1.926 3.316 12.384", "Li 5.136 -1.580 12.699", "Li 2.568 6.628 12.699", "O 3.567 -0.250 13.728", "O 4.172 2.516 13.841", "Ta 7.701 -7.295 14.218", "Ta 5.097 0.845 14.457", "O 6.108 -0.822 14.758", "O 6.700 2.011 14.874", "O 8.459 -1.762 16.176", "O 4.376 0.962 16.142", "Li 7.941 -3.614 16.400", "Li 5.138 3.253 15.673", "H 3.447 -0.853 16.492"]}}, "clean_slab_r2SCAN": {"slab_gap_eV": 2.73, "ionisation_energy_of_the_highest_filled_level_which_may_be_a_surface_state_eV": 5.93, "largest_move_from_the_crystal's_sites_ang": 0.4}, "rigid_opening_with_guests_r2SCAN": {"columns": ["opening_ang", "energy_J_per_m2", "traction_GPa", "gap_eV", "largest_moment_muB"], "rows": ["0 | 0.0 | -0.06 | 0.0 | 0.09", "0.25 | 0.249 | 16.6 | 0.0 | 0.12", "0.45 | 0.62 | 19.5 | 0.0 | 0.16", "0.65 | 1.008 | 18.7 | 0.0 | 0.19", "0.9 | 1.441 | 15.7 | 0.0 | 0.21", "1.4 | 2.05 | 9.02 | 0.0 | 0.24", "2.2 | 2.495 | 2.99 | 0.0 | 0.24", "apart | 2.778 | – | 0.0 | 0.2"]}, "rigid_opening_clean_r2SCAN": {"columns": ["opening_ang", "energy_J_per_m2", "traction_GPa", "gap_eV"], "rows": ["0 | 0.0 | 0.06 | 4.32", "0.25 | 0.312 | 20.8 | 3.89", "0.45 | 0.775 | 24.4 | 3.44", "0.65 | 1.254 | 23.1 | 3.06", "0.9 | 1.782 | 18.9 | 2.67", "1.4 | 2.522 | 10.9 | 2.05", "2.2 | 3.064 | 3.74 | 1.37", "apart | 3.397 | – | 0.11"]}, "notes_on_the_results": {"doubts": ["From either of two starts, a single point for r²SCAN's value kept under half the moments of the state that it repeats, so it may be another magnetic state's.", "From either of two starts, a single point for PBEsol's value kept under half the moments of the state that it repeats, so it may be another magnetic state's.", "From either of two starts, a single point for r²SCAN+rVV10's value kept under half the moments of the state that it repeats, so it may be another magnetic state's.", "The clean slab's relaxation reaches its held middle, whose bonds changed by up to 5.3% and whose forces reach 3.3 eV/Å. So a thicker slab may give a lower work."]}, "run_times": ["r²SCAN relaxation of the crystal, in VASP (10 atoms): 512 s on 32 vCPUs (AMD EPYC).", "a search of cuts and their faces on the learned potential PET-MAD (30 atoms): 581 s on 16 vCPUs (AMD EPYC).", "r²SCAN relaxation of a slab, in VASP, 13 runs (30 to 31 atoms): 191 to 6,146 s each on 16 vCPUs (AMD EPYC, Intel Xeon).", "r²SCAN relaxation of a slab, from a shake, in VASP, 2 runs (30 to 31 atoms): 2,511 to 8,040 s each on 16 vCPUs (AMD EPYC).", "a search of faces in a wider cell on the learned potential PET-MAD (30 atoms): 520 s on 16 vCPUs (AMD EPYC).", "a search of a guest's sites on the learned potential PET-MAD (30 atoms): 325 s on 16 vCPUs (AMD EPYC).", "r²SCAN single point of the closed cell, in VASP, 6 runs (30 to 31 atoms): 58 to 1,485 s each on 16 vCPUs (AMD EPYC, Intel Xeon).", "r²SCAN single point of a slab, in VASP, 7 runs (30 to 31 atoms): 234 to 3,763 s each on 16 vCPUs (AMD EPYC, Intel Xeon).", "r²SCAN single point of a partly opened cut, in VASP, 18 runs (30 to 31 atoms): 236 to 2,954 s each on 16 vCPUs (AMD EPYC, Intel Xeon).", "PBEsol relaxation of the crystal, in VASP (10 atoms): 180 s on 32 vCPUs (AMD EPYC).", "PBEsol single point of the closed cell, in VASP, 3 runs (30 to 31 atoms): 261 to 1,058 s each on 16 vCPUs (AMD EPYC).", "PBEsol single point of a slab, in VASP, 6 runs (30 to 31 atoms): 288 to 1,451 s each on 16 vCPUs (AMD EPYC, Intel Xeon).", "PBEsol single point of a partly opened cut, in VASP, 3 runs (30 to 31 atoms): 285 to 1,473 s each on 16 vCPUs (AMD EPYC, Intel Xeon).", "r²SCAN+rVV10 single point of the closed cell, in VASP, 3 runs (30 to 31 atoms): 177 to 1,022 s each on 16 vCPUs (Intel Xeon).", "r²SCAN+rVV10 single point of a slab, in VASP, 4 runs (30 to 31 atoms): 444 to 3,621 s each on 16 vCPUs (AMD EPYC, Intel Xeon).", "r²SCAN+rVV10 single point of a partly opened cut, in VASP, 2 runs (30 to 31 atoms): 300 to 1,483 s each on 16 vCPUs (AMD EPYC, Intel Xeon).", "HSE06 single point of the closed cell, in VASP, 2 runs (30 to 31 atoms): 1,778 to 3,178 s each on 32 vCPUs (AMD EPYC).", "HSE06 single point of a slab, in VASP, 2 runs (30 to 31 atoms): 1,538 to 3,244 s each on 32 vCPUs (Intel Xeon).", "a search of a guest's sites under the faces on the learned potential PET-MAD (30 atoms): 66 s on 16 vCPUs (AMD EPYC).", "r²SCAN trial of moments, in VASP, 3 runs (31 atoms): 1,056 to 1,251 s each on 16 vCPUs (AMD EPYC, Intel Xeon).", "a search of a guest's sites in the crystal on the learned potential PET-MAD (30 atoms): 156 s on 16 vCPUs (AMD EPYC).", "r²SCAN relaxation of the crystal with its guest, in VASP, 7 runs (31 atoms): 792 to 2,970 s each on 16 vCPUs (AMD EPYC, Intel Xeon).", "r²SCAN relaxation of the crystal with its guest, from a shake, in VASP (31 atoms): 1,716 s on 16 vCPUs (Intel Xeon)."]}